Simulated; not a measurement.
{"subject": "Diffusion of Zr along the Σ5 (310)[001] symmetric tilt boundary of Mo (bcc)", "series": ["Solutes and the host's own atoms diffusing along the Σ5 (310)[001] symmetric tilt boundary of Mo (bcc), in which the moving element changes", "Diffusion of Zr along grain boundaries of Mo (bcc), in which the boundary changes", "Diffusion of Zr along the Σ5 (310)[001] symmetric tilt boundary of metals, in which the host changes"], "method": "Plane-wave PAW r²SCAN, at a cutoff of 450 eV, with no spin–orbit coupling, zero-point energy, tunnelling or entropy. The periodic cell has 130 sites and one defect, 9.3 Å from its images. Its size is fixed, as are the atoms at its second boundary, 13.2 Å away. The perfect crystal's cell has 128 sites, and meshes that are about as dense. A learned potential proposed the defect's forms and the hops between them, some of several atoms at once, within about 4.5 Å of the boundary. An optimiser of ours then relaxed on r²SCAN's forces the forms that might be lowest, and the forms and saddles of the lowest routes, aiming at 0.03 eV/Å, on 5 k-points and with a Gaussian smearing of 0.25 eV. Those runs had no spin. It passed by those of the host's hops that the potential, corrected by the case's DFT results, put about 0.3 eV or more under their route's top. Hops in which atoms pass from site to site in a ring round the cell were left out. Each relaxed hop was traced from end to end, in steps that move no atom by more than about 1 Å, so a short one may have no points but its ends and its top. No frequencies were calculated. Each energy is a single point on 26 k-points, with a search for lower electronic states, extrapolated from a smearing of 0.15 eV. There the program solves a few k-points and interpolates to the rest, and the search's trials take a coarser mesh. The other methods are such single points on r²SCAN's deciding structures, on 26 k-points, scaled to their own volume of Mo: PBEsol (300 eV, lengths × 0.9932) and RPBE (300 eV, lengths × 1.008). Lengths, charges and moments are r²SCAN's. A route is a chain of hops that carries Zr on without end, at least partly along the named direction, and its migration barrier is its highest point over that defect's lowest form. A guest and its vacancy or extra atom travel together, within about half the cell's width, so routes on which they part are left out. Each activation energy counts from the lowest state in its own cell, so where the boundary binds the mover it can have a higher one than the crystal and still carry more. An activation energy adds the cost of forming that defect from the lowest state of Zr in the same cell, with the host's atoms taken from or given to the perfect crystal.", "known_errors": "In random cases without a gap, a second search, twice as hard and on another potential, changed the easiest direction's value by 0.03 eV on average (2% of the mean value), and by over 0.1 eV in 4 of 32, and the other direction's by 0.02 eV on average (1% of the mean value), and by over 0.1 eV in 3 of 32. In tests, mostly of metals' grain boundaries, a new search in a cell of about twice the area changed the easiest direction's value by 0.15 eV on average (8% of the mean value), and by over 0.1 eV in 7 of 12, and the other direction's by 0.13 eV on average (6% of the mean value), and by over 0.1 eV in 3 of 11. One ordered boundary or interface at 0 K isn't a real one, which is more disordered and has many routes.", "lab_check": "This sort missed its lab check, of activation energies in metals. Differences between guests in one metal were off by 0.41 eV, or 148% of their measured size. Differences between metals' self-diffusion were off by 0.50 eV, or 54% of their measured size. Most guests' measurements are of the triple product, which includes segregation, and were compared with the route's top over the guest in the perfect crystal. The median of three of our higher-energy boundaries stood for a polycrystal. Each was taken in its easiest direction, though a real polycrystal needs the harder ones too.", "clean_boundary": {"method": "r²SCAN", "crystal": "bcc", "sigma": 5, "disorientation_deg": 36.87, "energy_J_m2": 1.835, "excess_volume_A": 0.24, "work_of_separation_J_m2": 4.91, "roomiest_hole_radius_A": 2.19, "roomiest_hole_radius_in_the_bulk_A": 1.76, "repeat_in_coincidence_cells": 1, "found_by": "A search of 1,734 trials on interatomic potentials, ranked by the learned PET-MAD, varied the grains' slide, the boundary's number of atoms and its repeat, at the crystal's composition. r²SCAN relaxed the lowest candidates, and this is the lowest of those that ended soundly, or the simplest that ties with it."}, "doubts": ["Some of these results are doubtful; see the notes after them."], "in_the_perfect_crystal": [{"defect": "Zr on a site", "searched": {"PET-MAD": {"starts": 5, "forms": 1}, "r²SCAN": {"forms": 1}}, "forms": [{"form": "A", "Zr": {"neighbours_A": {"Mo": [2.78, 2.78, 2.78, 2.78, 2.78, 2.78, 2.78, 2.78, 3.17, 3.17, 3.17, 3.17, 3.17, 3.17]}, "next_atom_beyond_those_A": 4.46, "Voronoi_volume_A3": 16.4, "from_the_nearest_Mo_site_A": 0.0, "Bader_charge_e": 1.2}, "over_the_lowest_form_eV": {"r²SCAN": 0.0}}], "lowest_form_over_the_lowest_state_of_Zr_here_eV": {"r²SCAN": 0.0, "PBEsol": 0.0, "RPBE": 0.0}}, {"defect": "Zr in place of Mo, with one Mo vacancy", "searched": {"PET-MAD": {"starts": 25, "forms": 6, "paths": 12}, "r²SCAN": {"forms": 2, "paths": 2}}, "forms": [{"form": "A", "Zr": {"neighbours_A": {"Mo": [2.75, 2.75, 2.75, 2.84, 2.84, 2.84, 2.96, 3.08, 3.08, 3.08, 3.26, 3.27, 3.27]}, "next_atom_beyond_those_A": 4.24, "Voronoi_volume_A3": 18.7, "from_the_nearest_Mo_site_A": 0.23, "Bader_charge_e": 1.25}, "emptiest_Mo_site_before_it_was_emptied": {"neighbours_A": {"Mo": [2.73, 2.73, 2.73, 2.73, 2.73, 2.73, 2.73, 2.73, 3.15, 3.15, 3.15, 3.15, 3.15, 3.15]}, "next_atom_beyond_those_A": 4.46, "Voronoi_volume_A3": 15.6}, "nearest_atom_to_that_site_now_A": 2.5, "Zr_to_that_A": 2.5, "over_the_lowest_form_eV": {"r²SCAN": 0.0}}, {"form": "B", "Zr": {"neighbours_A": {"Mo": [2.78, 2.78, 2.78, 2.78, 2.78, 2.78, 2.79, 2.79, 3.16, 3.16, 3.16, 3.16, 3.18, 3.18]}, "next_atom_beyond_those_A": 4.45, "Voronoi_volume_A3": 16.4, "from_the_nearest_Mo_site_A": 0.02, "Bader_charge_e": 1.2}, "emptiest_Mo_site_before_it_was_emptied": {"neighbours_A": {"Mo": [2.73, 2.73, 2.73, 2.73, 2.73, 2.73, 2.73, 2.73, 3.15, 3.15, 3.15, 3.15, 3.15, 3.15]}, "next_atom_beyond_those_A": 4.46, "Voronoi_volume_A3": 15.6}, "nearest_atom_to_that_site_now_A": 2.68, "Zr_to_that_A": 4.44, "over_the_lowest_form_eV": {"r²SCAN": 0.21}}], "lowest_form_over_the_lowest_state_of_Zr_here_eV": {"r²SCAN": 2.87, "PBEsol": 2.82, "RPBE": 2.59}, "main_hops": [{"hop": 1, "between_forms": ["A", "A"], "atoms_that_move_A": [["Zr", 2.28]], "Zr_at_the_top": {"neighbours_A": {"Mo": [2.74, 2.74, 2.74, 2.74, 2.74, 2.74]}, "next_atom_beyond_those_A": 3.4, "Voronoi_volume_A3": 20.4, "Bader_charge_e": 1.22}, "top_over_its_two_ends_eV": {"r²SCAN": [0.74, 0.74]}, "top_over_the_lowest_form_eV": {"r²SCAN": 0.74}}, {"hop": 2, "between_forms": ["A", "B"], "atoms_that_move_A": [["Mo", 2.65]], "Mo_at_the_top": {"neighbours_A": {"Mo": [2.64, 2.67, 2.67, 2.72, 2.72, 2.75, 3.17, 3.17], "Zr": [3.13]}, "next_atom_beyond_those_A": 3.62, "Voronoi_volume_A3": 19.3, "Bader_charge_e": 0.05}, "top_over_its_two_ends_eV": {"r²SCAN": [1.47, 1.26]}, "top_over_the_lowest_form_eV": {"r²SCAN": 1.47}}], "lowest_route_in_any_direction": {"hops_in_a_repeat": 7, "repeat_A": 2.74, "highest_hop": 2, "migration_barrier_eV": {"r²SCAN": 1.47, "PBEsol": 1.35, "RPBE": 1.3}}}, {"defect": "Zr as an interstitial, or on a site beside an interstitial Mo atom", "not_calculated": "The learned potential put this defect's forms, and any routes that it found, over 1 eV above another's."}], "at_the_boundary": [{"defect": "Zr on a site", "searched": {"PET-MAD": {"starts": 21, "forms": 5}, "r²SCAN": {"forms": 1}}, "forms": [{"form": "A", "Zr": {"height_A": 0.0, "neighbours_A": {"Mo": [2.7, 2.71, 2.79, 2.79, 3.01, 3.01, 3.15, 3.15, 3.15, 3.15, 3.19, 3.19, 3.34, 3.34]}, "next_atom_beyond_those_A": 4.09, "Voronoi_volume_A3": 18.5, "from_the_nearest_Mo_site_A": 0.09, "Bader_charge_e": 1.21}, "over_the_lowest_form_eV": {"r²SCAN": 0.0}}], "lowest_form_over_the_lowest_state_of_Zr_here_eV": {"r²SCAN": 0.0, "PBEsol": 0.0, "RPBE": 0.0}}, {"defect": "Zr in place of Mo, with one Mo vacancy", "searched": {"PET-MAD": {"starts": 167, "forms": 165, "paths": 695}, "r²SCAN": {"forms": 17, "paths": 15, "further_tops_looked_at": 25}}, "forms": [{"form": "A", "Zr": {"height_A": 0.42, "neighbours_A": {"Mo": [2.76, 2.91, 2.97, 3.0, 3.02, 3.16, 3.16, 3.22, 3.28, 3.34, 3.38, 3.44]}, "next_atom_beyond_those_A": 3.63, "Voronoi_volume_A3": 22.2, "from_the_nearest_Mo_site_A": 0.82, "Bader_charge_e": 1.37}, "emptiest_Mo_site_before_it_was_emptied": {"height_A": 1.19, "neighbours_A": {"Mo": [2.53, 2.63, 2.63, 2.64, 2.73, 2.77, 3.09, 3.09, 3.12, 3.15, 3.15, 3.2, 3.32]}, "next_atom_beyond_those_A": 3.95, "Voronoi_volume_A3": 16.4}, "nearest_atom_to_that_site_now_A": 1.72, "Zr_to_that_A": 1.72, "over_the_lowest_form_eV": {"r²SCAN": 0.0}}, {"form": "B", "Zr": {"height_A": 0.03, "neighbours_A": {"Mo": [2.7, 2.71, 2.77, 2.78, 2.95, 2.99, 3.1, 3.11, 3.15, 3.15, 3.19, 3.28, 3.34]}, "next_atom_beyond_those_A": 4.12, "Voronoi_volume_A3": 18.7, "from_the_nearest_Mo_site_A": 0.08, "Bader_charge_e": 1.13}, "emptiest_Mo_site_before_it_was_emptied": {"height_A": 1.19, "neighbours_A": {"Mo": [2.53, 2.63, 2.63, 2.64, 2.73, 2.77, 3.09, 3.09, 3.12, 3.15, 3.15, 3.2, 3.32]}, "next_atom_beyond_those_A": 3.95, "Voronoi_volume_A3": 16.4}, "nearest_atom_to_that_site_now_A": 2.35, "Zr_to_that_A": 3.13, "over_the_lowest_form_eV": {"r²SCAN": 1.16}}, {"form": "C", "Zr": {"height_A": 1.06, "neighbours_A": {"Mo": [2.55, 2.7, 2.76, 2.79, 2.82, 2.88, 3.11, 3.15, 3.15, 3.17, 3.24, 3.26, 3.32]}, "next_atom_beyond_those_A": 3.73, "Voronoi_volume_A3": 17.7, "from_the_nearest_Mo_site_A": 0.19, "Bader_charge_e": 1.14}, "emptiest_Mo_site_before_it_was_emptied": {"height_A": 1.19, "neighbours_A": {"Mo": [2.53, 2.63, 2.63, 2.64, 2.73, 2.77, 3.09, 3.09, 3.12, 3.15, 3.15, 3.2, 3.32]}, "next_atom_beyond_those_A": 3.95, "Voronoi_volume_A3": 16.4}, "nearest_atom_to_that_site_now_A": 2.23, "Zr_to_that_A": 4.61, "over_the_lowest_form_eV": {"r²SCAN": 1.4}}, {"form": "D", "Zr": {"height_A": 0.01, "neighbours_A": {"Mo": [2.69, 2.69, 2.75, 2.76, 3.03, 3.04, 3.14, 3.15, 3.18, 3.19, 3.2, 3.31, 3.32]}, "next_atom_beyond_those_A": 4.03, "Voronoi_volume_A3": 19.2, "from_the_nearest_Mo_site_A": 0.07, "Bader_charge_e": 1.14}, "emptiest_Mo_site_before_it_was_emptied": {"height_A": 0.0, "neighbours_A": {"Mo": [2.63, 2.63, 2.63, 2.63, 2.99, 2.99, 3.09, 3.09, 3.15, 3.15, 3.2, 3.2, 3.29, 3.29]}, "next_atom_beyond_those_A": 4.19, "Voronoi_volume_A3": 17.3}, "nearest_atom_to_that_site_now_A": 2.42, "Zr_to_that_A": 3.13, "over_the_lowest_form_eV": {"r²SCAN": 1.5}}, {"form": "E", "Zr": {"height_A": 1.14, "neighbours_A": {"Mo": [2.58, 2.66, 2.81, 2.87, 2.89, 2.99, 3.09, 3.11, 3.21, 3.22, 3.3, 3.34]}, "next_atom_beyond_those_A": 3.74, "Voronoi_volume_A3": 19.3, "from_the_nearest_Mo_site_A": 0.26, "Bader_charge_e": 1.14}, "emptiest_Mo_site_before_it_was_emptied": {"height_A": 2.11, "neighbours_A": {"Mo": [2.63, 2.64, 2.7, 2.72, 2.73, 2.74, 2.77, 2.99, 3.12, 3.15, 3.15, 3.15, 3.17]}, "next_atom_beyond_those_A": 3.95, "Voronoi_volume_A3": 16.0}, "nearest_atom_to_that_site_now_A": 2.56, "Zr_to_that_A": 2.59, "over_the_lowest_form_eV": {"r²SCAN": 1.78}}], "lowest_form_over_the_lowest_state_of_Zr_here_eV": {"r²SCAN": 1.04, "PBEsol": 1.03, "RPBE": 0.91}, "main_hops": [{"hop": 1, "between_forms": ["D", "one that isn't listed"], "atoms_that_move_A": [["Mo", 2.29]], "Mo_at_the_top": {"height_A": 0.62, "neighbours_A": {"Mo": [2.47, 2.62, 2.66, 2.7, 2.9, 2.95]}, "next_atom_beyond_those_A": 3.26, "Voronoi_volume_A3": 20.4, "Bader_charge_e": 0.13}, "top_over_the_lowest_form_eV": {"r²SCAN": 2.37}}, {"hop": 2, "between_forms": ["D", "D"], "atoms_that_move_A": [["Zr", 3.11]], "Zr_at_the_top": {"height_A": 0.0, "neighbours_A": {"Mo": [2.52, 2.52, 2.74, 2.74]}, "next_atom_beyond_those_A": 3.13, "Voronoi_volume_A3": 20.9, "Bader_charge_e": 1.12}, "top_over_its_two_ends_eV": {"r²SCAN": [0.93, 0.93]}, "top_over_the_lowest_form_eV": {"r²SCAN": 2.43}}, {"hop": 3, "between_forms": ["B", "E"], "atoms_that_move_A": [["Zr", 2.87], ["Mo", 2.72]], "Zr_at_the_top": {"height_A": 0.95, "neighbours_A": {"Mo": [2.61, 2.73, 2.8, 2.94, 3.0, 3.01, 3.03, 3.18, 3.26, 3.26, 3.26, 3.29, 3.34]}, "next_atom_beyond_those_A": 3.87, "Voronoi_volume_A3": 19.2, "Bader_charge_e": 1.15}, "top_over_its_two_ends_eV": {"r²SCAN": [1.49, 0.87]}, "top_over_the_lowest_form_eV": {"r²SCAN": 2.66}}, {"hop": 4, "between_forms": ["one that isn't listed", "one that isn't listed"], "atoms_that_move_A": [["Mo", 2.49]], "Mo_at_the_top": {"height_A": 0.95, "neighbours_A": {"Mo": [2.58, 2.64, 2.76, 2.78]}, "next_atom_beyond_those_A": 3.08, "Voronoi_volume_A3": 20.7, "Bader_charge_e": 0.12}, "top_over_the_lowest_form_eV": {"r²SCAN": 2.68}}, {"hop": 5, "between_forms": ["A", "C"], "atoms_that_move_A": [["Mo", 3.05]], "Mo_at_the_top": {"height_A": 0.97, "neighbours_A": {"Mo": [2.47, 2.5, 2.51, 2.54], "Zr": [2.74]}, "next_atom_beyond_those_A": 3.36, "Voronoi_volume_A3": 19.2, "Bader_charge_e": -0.11}, "top_over_its_two_ends_eV": {"r²SCAN": [2.71, 1.31]}, "top_over_the_lowest_form_eV": {"r²SCAN": 2.71}}], "lowest_route_along_[001]": {"hops_in_a_repeat": 11, "repeat_A": {"[001]": 3.15, "[1-30]": 0.0}, "highest_hop": 2, "migration_barrier_eV": {"r²SCAN": 2.43, "PBEsol": 2.53, "RPBE": 2.4}}, "lowest_route_along_[1-30]": {"hops_in_a_repeat": 14, "repeat_A": {"[001]": 1.58, "[1-30]": 4.98}, "highest_hop": 5, "migration_barrier_eV": {"r²SCAN": 2.71, "PBEsol": 2.7, "RPBE": 2.54}}}, {"defect": "Zr as an interstitial, or on a site beside an interstitial Mo atom", "searched": {"PET-MAD": {"starts": 159, "forms": 55, "paths": 704}, "r²SCAN": {"forms": 9, "paths": 7, "further_tops_looked_at": 7}}, "forms": [{"form": "A", "Zr": {"height_A": 1.0, "neighbours_A": {"Mo": [2.67, 2.73, 2.83, 2.92, 3.01, 3.05, 3.06, 3.1, 3.14, 3.14, 3.3, 3.32]}, "next_atom_beyond_those_A": 3.41, "Voronoi_volume_A3": 19.1, "from_the_nearest_Mo_site_A": 0.33, "Bader_charge_e": 1.23}, "Mo_atom_farthest_off_a_site": {"height_A": 0.06, "neighbours_A": {"Mo": [2.43, 2.46, 2.48, 2.5, 2.72, 2.75]}, "next_atom_beyond_those_A": 3.05, "Voronoi_volume_A3": 15.8, "from_the_nearest_Mo_site_A": 1.65}, "Zr_to_that_A": 3.06, "host_atoms_well_off_their_sites": 2, "over_the_lowest_form_eV": {"r²SCAN": 0.0}}, {"form": "B", "Zr": {"height_A": 0.0, "neighbours_A": {"Mo": [2.67, 2.67, 2.82, 2.83, 2.93, 2.93, 3.1, 3.11, 3.18, 3.19, 3.19, 3.2, 3.42, 3.42]}, "next_atom_beyond_those_A": 3.97, "Voronoi_volume_A3": 18.3, "from_the_nearest_Mo_site_A": 0.14, "Bader_charge_e": 1.21}, "Mo_atom_farthest_off_a_site": {"height_A": 0.0, "neighbours_A": {"Mo": [2.44, 2.44, 2.51, 2.51, 2.82, 2.83, 2.84, 2.84]}, "next_atom_beyond_those_A": 3.41, "Voronoi_volume_A3": 15.7, "from_the_nearest_Mo_site_A": 1.66}, "Zr_to_that_A": 4.61, "host_atoms_well_off_their_sites": 3, "over_the_lowest_form_eV": {"r²SCAN": 0.05}}, {"form": "C", "Zr": {"height_A": 1.02, "neighbours_A": {"Mo": [2.7, 2.77, 2.79, 2.8, 2.93, 2.94, 3.0, 3.13, 3.15, 3.2, 3.31]}, "next_atom_beyond_those_A": 3.45, "Voronoi_volume_A3": 18.8, "from_the_nearest_Mo_site_A": 0.34, "Bader_charge_e": 1.22}, "Mo_atom_farthest_off_a_site": {"height_A": 0.06, "neighbours_A": {"Mo": [2.44, 2.46, 2.5, 2.56, 2.72, 2.82, 2.86, 3.0]}, "next_atom_beyond_those_A": 3.34, "Voronoi_volume_A3": 15.8, "from_the_nearest_Mo_site_A": 1.54}, "Zr_to_that_A": 3.55, "host_atoms_well_off_their_sites": 3, "over_the_lowest_form_eV": {"r²SCAN": 0.05}}, {"form": "D", "Zr": {"height_A": 0.0, "neighbours_A": {"Mo": [2.58, 2.58, 2.6, 2.6, 2.75, 2.75]}, "next_atom_beyond_those_A": 3.11, "Voronoi_volume_A3": 17.1, "from_the_nearest_Mo_site_A": 1.59, "Bader_charge_e": 1.04}, "host_atoms_well_off_their_sites": 2, "over_the_lowest_form_eV": {"r²SCAN": 0.64}}, {"form": "E", "Zr": {"height_A": 0.95, "neighbours_A": {"Mo": [2.66, 2.7, 2.7, 2.71, 2.95, 2.97, 3.0, 3.06, 3.2, 3.22, 3.27, 3.29]}, "next_atom_beyond_those_A": 3.39, "Voronoi_volume_A3": 17.9, "from_the_nearest_Mo_site_A": 0.55, "Bader_charge_e": 1.17}, "Mo_atom_farthest_off_a_site": {"height_A": 0.96, "neighbours_A": {"Mo": [2.43, 2.45, 2.5, 2.53, 2.63, 2.73, 2.97]}, "next_atom_beyond_those_A": 3.28, "Voronoi_volume_A3": 15.7, "from_the_nearest_Mo_site_A": 1.38}, "Zr_to_that_A": 4.96, "host_atoms_well_off_their_sites": 2, "over_the_lowest_form_eV": {"r²SCAN": 0.78}}], "lowest_form_over_the_lowest_state_of_Zr_here_eV": {"r²SCAN": 2.07, "PBEsol": 1.98, "RPBE": 1.92}, "main_hops": [{"hop": 1, "between_forms": ["one that isn't listed", "B"], "atoms_that_move_A": [["Mo", 2.13], ["Mo", 2.01], ["Mo", 1.57], ["Mo", 1.24], ["Mo", 0.82]], "Mo_at_the_top": {"height_A": 0.43, "neighbours_A": {"Mo": [2.42, 2.43, 2.67, 2.68, 2.74, 2.84, 2.85, 2.97]}, "next_atom_beyond_those_A": 3.07, "Voronoi_volume_A3": 15.5, "Bader_charge_e": -0.14}, "top_over_the_lowest_form_eV": {"r²SCAN": 0.84}}, {"hop": 2, "between_forms": ["B", "D"], "atoms_that_move_A": [["Mo", 2.02], ["Mo", 2.0], ["Mo", 1.66], ["Zr", 1.58], ["Mo", 1.29], ["Mo", 1.28]], "Zr_at_the_top": {"height_A": 0.18, "neighbours_A": {"Mo": [2.63, 2.64, 2.67, 2.72, 2.79, 2.9, 2.96, 3.0, 3.07, 3.26, 3.34, 3.34]}, "next_atom_beyond_those_A": 3.85, "Voronoi_volume_A3": 17.3, "Bader_charge_e": 1.08}, "top_over_its_two_ends_eV": {"r²SCAN": [0.87, 0.28]}, "top_over_the_lowest_form_eV": {"r²SCAN": 0.92}}, {"hop": 3, "between_forms": ["E", "D"], "atoms_that_move_A": [["Zr", 2.78], ["Mo", 2.5], ["Mo", 1.66], ["Mo", 1.37], ["Mo", 0.99], ["Mo", 0.87]], "Zr_at_the_top": {"height_A": 0.26, "neighbours_A": {"Mo": [2.43, 2.44, 2.64, 2.67, 2.68, 2.68, 2.72, 2.88]}, "next_atom_beyond_those_A": 3.23, "Voronoi_volume_A3": 15.2, "Bader_charge_e": 0.65}, "top_over_its_two_ends_eV": {"r²SCAN": [1.99, 2.13]}, "top_over_the_lowest_form_eV": {"r²SCAN": 2.77}}], "lowest_route_along_[001]": {"hops_in_a_repeat": 8, "repeat_A": {"[001]": 3.15, "[1-30]": 0.0}, "highest_hop": 2, "migration_barrier_eV": {"r²SCAN": 0.92, "PBEsol": 0.89, "RPBE": 0.9}}, "lowest_route_along_[1-30]": {"hops_in_a_repeat": 4, "repeat_A": {"[001]": 1.57, "[1-30]": 4.98}, "highest_hop": 3, "migration_barrier_eV": {"r²SCAN": 2.77, "PBEsol": 2.64, "RPBE": 2.61}}}], "result": {"in the perfect crystal": {"carried_in_r²SCAN_by": "Zr in place of Mo, with one Mo vacancy", "activation_energy_eV": {"r²SCAN": 4.34, "PBEsol": 4.17, "RPBE": 3.89}}, "along [001]": {"carried_in_r²SCAN_by": "Zr as an interstitial, or on a site beside an interstitial Mo atom", "activation_energy_eV": {"r²SCAN": 2.99, "PBEsol": 2.87, "RPBE": 2.82}}, "along [1-30]": {"carried_in_r²SCAN_by": "Zr in place of Mo, with one Mo vacancy", "activation_energy_eV": {"r²SCAN": 3.75, "PBEsol": 3.72, "RPBE": 3.45}}, "segregation_energy_eV_negative_if_bound": {"r²SCAN": -0.47, "PBEsol": -0.45, "RPBE": -0.43}, "easiest_top_over_the_lowest_state_in_the_perfect_crystal_eV": {"r²SCAN": 2.52, "PBEsol": 2.43, "RPBE": 2.39}, "easiest_direction_less_the_perfect_crystal_eV": {"r²SCAN": -1.35, "PBEsol": -1.3, "RPBE": -1.07}, "agreement": "The methods agree on the sign. In r²SCAN, PBEsol and RPBE the activation energy is lower along the boundary. They span 0.28 eV, or 21% of the largest.", "with_the_segregation_energy_counted": {"about": "That difference plus the segregation energy is the change in the activation energy of the flux of Zr, while it's dilute and in equilibrium with the perfect crystal. A strongly bound one soon fills its sites, and then gains less.", "easiest_direction_less_the_perfect_crystal_eV": {"r²SCAN": -1.82, "PBEsol": -1.74, "RPBE": -1.5}, "agreement": "The methods agree on the sign. In r²SCAN, PBEsol and RPBE that flux has a lower activation energy along the boundary. They span 0.32 eV, or 18% of the largest."}, "log10_rates": {"about": "The common logarithm of (kT/h) exp(−E/kT), per second, with that activation energy as E. The prefactor is assumed, and entropies and correlation are left out, so it may be off by a few powers of ten.", "at_100_C": {"easiest direction": {"r²SCAN": -27.5, "PBEsol": -25.9, "RPBE": -25.2, "spread": 2.3}, "perfect crystal": {"r²SCAN": -45.7, "PBEsol": -43.4, "RPBE": -39.6, "spread": 6.1}}, "at_400_C": {"easiest direction": {"r²SCAN": -9.2, "PBEsol": -8.3, "RPBE": -8.0, "spread": 1.2}, "perfect crystal": {"r²SCAN": -19.3, "PBEsol": -18.1, "RPBE": -16.0, "spread": 3.3}}}}, "structures": {"of": "Zr as an interstitial, or on a site beside an interstitial Mo atom, at the boundary, relaxed in r²SCAN", "cell_A": [[7.8769, 4.9818, 0.0], [-7.8769, 4.9818, 0.0], [0.0, 0.0, 26.3914]], "boundary_at_z_A": 13.2, "symbols": "Mo Mo Mo Mo Mo Mo Mo Mo Mo Mo Mo Mo Mo Mo Mo Mo Mo Mo Mo Mo Mo Mo Mo Mo Mo Mo Mo Mo Mo Mo Mo Mo Mo Mo Mo Mo Mo Mo Mo Mo Mo Mo Mo Mo Mo Mo Mo Mo Mo Mo Mo Mo Mo Mo Mo Mo Mo Mo Mo Mo Mo Mo Mo Mo Mo Mo Mo Mo Mo Mo Mo Mo Mo Mo Mo Mo Mo Mo Mo Mo Mo Mo Mo Mo Mo Mo Mo Mo Mo Mo Mo Mo Mo Mo Mo Mo Mo Mo Mo Mo Mo Mo Mo Mo Mo Mo Mo Mo Mo Mo Mo Mo Mo Mo Mo Mo Mo Mo Mo Mo Mo Mo Mo Mo Mo Mo Mo Mo Mo Mo Zr", "lowest_form_A": [[-3.15, 9.43, 0.0], [-3.57, 6.48, 1.19], [-2.73, 6.48, 25.2], [0.0, 9.43, 0.0], [-0.42, 6.48, 1.19], [0.42, 6.48, 25.2], [1.58, 4.44, 0.0], [1.15, 1.5, 1.19], [2.0, 1.5, 25.2], [3.15, 9.43, 0.0], [2.73, 6.48, 1.19], [3.57, 6.48, 25.2], [6.3, 9.43, 0.0], [5.88, 6.48, 1.19], [6.72, 6.48, 25.2], [-1.91, 8.48, 2.09], [-1.95, 5.48, 3.08], [-3.53, 7.49, 4.08], [-1.97, 9.48, 5.05], [-1.99, 6.49, 6.04], [-3.58, 8.49, 7.05], [-3.58, 5.5, 8.02], [-2.02, 7.5, 9.0], [-0.52, 9.47, 10.0], [-3.63, 6.46, 10.95], [-2.21, 8.38, 12.03], [-1.31, 5.59, 13.24], [-1.15, 8.48, 14.44], [-2.61, 6.51, 15.54], [-2.72, 9.48, 16.38], [-1.11, 7.46, 17.4], [-2.71, 5.46, 18.38], [-2.72, 8.47, 19.36], [-1.16, 6.46, 20.36], [-1.18, 9.46, 21.33], [-2.77, 7.47, 22.31], [-4.35, 5.46, 23.31], [-1.24, 8.47, 24.3], [1.24, 8.48, 2.09], [1.2, 5.48, 3.08], [-0.38, 7.49, 4.08], [1.18, 9.47, 5.04], [1.17, 6.49, 6.04], [-0.43, 8.49, 7.04], [-0.43, 5.51, 8.03], [1.13, 7.49, 9.0], [2.67, 9.5, 10.02], [-0.42, 6.49, 11.0], [0.91, 8.54, 11.89], [1.55, 5.51, 13.21], [4.47, 5.68, 13.14], [0.44, 6.45, 15.39], [0.46, 9.45, 16.38], [2.03, 7.47, 17.36], [0.44, 5.48, 18.37], [0.44, 8.46, 19.35], [1.99, 6.46, 20.34], [1.97, 9.45, 21.34], [0.38, 7.47, 22.31], [-1.2, 5.46, 23.31], [1.91, 8.47, 24.31], [2.81, 3.5, 2.09], [2.78, 0.5, 3.08], [1.2, 2.51, 4.08], [2.76, 4.5, 5.06], [2.74, 1.51, 6.03], [1.15, 3.52, 7.03], [1.14, 0.5, 7.98], [2.71, 2.54, 8.97], [4.26, 4.53, 10.04], [1.03, 1.52, 10.75], [2.68, 3.49, 11.97], [4.04, 0.86, 13.45], [3.58, 3.51, 14.42], [2.13, 1.45, 15.59], [2.01, 4.48, 16.39], [3.61, 2.5, 17.42], [2.02, 0.47, 18.4], [2.0, 3.48, 19.36], [3.56, 1.48, 20.35], [3.55, 4.47, 21.34], [1.96, 2.49, 22.31], [0.37, 0.48, 23.31], [3.49, 3.49, 24.3], [4.39, 8.48, 2.09], [4.35, 5.48, 3.08], [2.77, 7.49, 4.08], [4.34, 9.48, 5.06], [4.32, 6.49, 6.05], [2.72, 8.49, 7.05], [2.71, 5.52, 8.04], [4.26, 7.51, 9.01], [5.86, 9.52, 10.02], [2.68, 6.56, 11.05], [4.29, 8.6, 11.93], [7.14, 5.69, 12.95], [5.39, 8.36, 14.34], [3.62, 6.39, 15.45], [3.68, 9.44, 16.4], [5.19, 7.46, 17.39], [3.59, 5.47, 18.38], [3.58, 8.45, 19.35], [5.14, 6.46, 20.35], [5.12, 9.45, 21.34], [3.54, 7.47, 22.31], [1.95, 5.46, 23.31], [5.07, 8.47, 24.3], [7.54, 8.48, 2.09], [7.5, 5.48, 3.08], [5.92, 7.49, 4.08], [7.48, 9.48, 5.05], [7.47, 6.49, 6.03], [5.87, 8.5, 7.03], [5.85, 5.51, 8.01], [7.4, 7.51, 8.96], [9.02, 9.52, 10.01], [5.78, 6.54, 10.92], [7.48, 8.48, 11.94], [9.54, 6.24, 13.14], [8.38, 8.39, 14.4], [6.78, 6.4, 15.4], [6.79, 9.45, 16.36], [8.32, 7.47, 17.41], [6.75, 5.46, 18.36], [6.73, 8.45, 19.34], [8.29, 6.46, 20.36], [8.28, 9.46, 21.34], [6.69, 7.47, 22.31], [5.1, 5.46, 23.31], [8.22, 8.47, 24.3], [-5.63, 3.42, 14.19]], "top_of_the_easiest_route_A": [[-3.15, 9.43, 0.0], [-3.57, 6.48, 1.19], [-2.73, 6.48, 25.2], [0.0, 9.43, 0.0], [-0.42, 6.48, 1.19], [0.42, 6.48, 25.2], [1.58, 4.44, 0.0], [1.15, 1.5, 1.19], [2.0, 1.5, 25.2], [3.15, 9.43, 0.0], [2.73, 6.48, 1.19], [3.57, 6.48, 25.2], [6.3, 9.43, 0.0], [5.88, 6.48, 1.19], [6.72, 6.48, 25.2], [-1.93, 8.48, 2.09], [-1.97, 5.47, 3.09], [-3.57, 7.48, 4.09], [-2.01, 9.46, 5.05], [-2.03, 6.48, 6.05], [-3.64, 8.47, 7.05], [-3.65, 5.48, 8.03], [-2.1, 7.48, 9.01], [-0.6, 9.48, 10.03], [-3.66, 6.45, 10.98], [-2.31, 8.41, 12.01], [-1.62, 5.54, 13.18], [-0.83, 8.4, 14.33], [-2.61, 6.47, 15.4], [-2.56, 9.45, 16.33], [-1.04, 7.48, 17.37], [-2.64, 5.48, 18.36], [-2.66, 8.48, 19.34], [-1.12, 6.47, 20.34], [-1.14, 9.46, 21.33], [-2.73, 7.48, 22.3], [-4.33, 5.47, 23.31], [-1.22, 8.48, 24.3], [1.22, 8.48, 2.1], [1.18, 5.47, 3.09], [-0.42, 7.48, 4.09], [1.14, 9.47, 5.06], [1.12, 6.48, 6.05], [-0.5, 8.48, 7.05], [-0.5, 5.49, 8.03], [1.04, 7.48, 9.03], [2.61, 9.51, 10.04], [-0.56, 6.53, 10.97], [0.91, 8.58, 12.01], [1.02, 5.69, 12.98], [2.24, 8.37, 14.36], [0.53, 6.44, 15.39], [0.59, 9.44, 16.36], [2.1, 7.47, 17.38], [0.5, 5.47, 18.35], [0.49, 8.46, 19.34], [2.03, 6.47, 20.34], [2.01, 9.46, 21.34], [0.41, 7.47, 22.3], [-1.18, 5.47, 23.3], [1.93, 8.47, 24.3], [2.8, 3.5, 2.09], [2.76, 0.49, 3.09], [1.16, 2.5, 4.09], [2.72, 4.48, 5.06], [2.69, 1.5, 6.05], [1.09, 3.49, 7.06], [1.07, 0.5, 8.05], [2.62, 2.5, 9.02], [4.12, 4.46, 10.02], [0.96, 0.8, 13.52], [2.45, 3.36, 12.04], [3.5, 0.58, 13.3], [3.82, 3.42, 14.44], [2.21, 1.55, 15.54], [2.13, 4.5, 16.35], [3.69, 2.5, 17.41], [2.08, 0.49, 18.39], [2.06, 3.5, 19.35], [3.61, 1.49, 20.35], [3.58, 4.47, 21.34], [1.99, 2.5, 22.31], [0.39, 0.48, 23.3], [3.5, 3.49, 24.3], [4.37, 8.48, 2.09], [4.33, 5.47, 3.08], [2.74, 7.48, 4.09], [4.29, 9.47, 5.06], [4.27, 6.48, 6.04], [2.66, 8.49, 7.05], [2.64, 5.48, 8.01], [4.19, 7.49, 8.98], [5.8, 9.48, 10.01], [2.52, 6.55, 10.87], [4.24, 8.5, 11.94], [1.0, 1.46, 11.0], [5.32, 8.38, 14.39], [3.74, 6.47, 15.55], [3.7, 9.46, 16.36], [5.25, 7.47, 17.4], [3.66, 5.46, 18.39], [3.64, 8.46, 19.34], [5.18, 6.47, 20.35], [5.16, 9.46, 21.33], [3.56, 7.48, 22.3], [1.97, 5.47, 23.31], [5.08, 8.48, 24.3], [7.52, 8.48, 2.09], [7.48, 5.47, 3.08], [5.89, 7.48, 4.09], [7.44, 9.47, 5.06], [7.42, 6.48, 6.04], [5.82, 8.48, 7.04], [5.79, 5.48, 8.0], [7.35, 7.48, 9.0], [8.9, 9.45, 10.05], [5.66, 6.5, 10.83], [7.29, 8.39, 12.01], [6.48, 5.69, 13.05], [8.42, 8.54, 14.41], [6.92, 6.47, 15.48], [6.81, 9.46, 16.36], [8.4, 7.49, 17.4], [6.81, 5.47, 18.37], [6.78, 8.47, 19.35], [8.33, 6.47, 20.34], [8.31, 9.46, 21.33], [6.72, 7.48, 22.31], [5.12, 5.47, 23.31], [8.23, 8.48, 24.3], [3.81, 5.74, 13.01]]}, "notes_on_the_results": {"doubts": ["For Zr as an interstitial, or on a site beside an interstitial Mo atom, at the boundary: at its highest point along [001] the two sides have sheared by 0.4 Å, which one defect couldn't do to a wide boundary, so that barrier may depend on the cell's width.", "For Zr as an interstitial, or on a site beside an interstitial Mo atom, at the boundary: its highest hop along [001] moves 6 atoms at once, by 9.8 Å in all, in a cell only 9.3 Å wide, so its barrier may depend on that width.", "For Zr as an interstitial, or on a site beside an interstitial Mo atom, at the boundary: its highest hop along [1-30] moves 6 atoms at once, by 10.2 Å in all, in a cell only 9.3 Å wide, so its barrier may depend on that width."]}, "run_times": ["search for forms and paths on the learned potential PET-MAD, 28 runs (127 to 131 atoms): 2 to 2,802 s each on 8 vCPUs (AMD EPYC, Intel Xeon).", "search for forms and paths on the learned potential PET-MAD, 2 runs (129 to 131 atoms): 1,746 to 3,400 s each on 16 vCPUs (AMD EPYC, Intel Xeon).", "force constants on the learned potential PET-MAD, from which DFT's optimiser starts, 21 runs (129 to 131 atoms): 27 to 135 s each on 8 vCPUs (AMD EPYC, Intel Xeon).", "r²SCAN relaxations of forms, paths and saddles in the DFT code, 28 runs (129 to 131 atoms): 12 to 141 s each on one H100.", "r²SCAN single point, with a search for lower electronic states, in the DFT code, 24 runs (127 to 131 atoms): 33 to 56 s each on one H100.", "PBEsol stresses of the perfect crystal, for its lattice, in the DFT code (1 atoms): 5 s on 16 vCPUs (AMD EPYC).", "PBEsol single point, with a search for lower electronic states, in the DFT code, 12 runs (127 to 131 atoms): 20 to 34 s each on one H100.", "RPBE stresses of the perfect crystal, for its lattice, in the DFT code (1 atoms): 4 s on 16 vCPUs (AMD EPYC).", "RPBE single point, with a search for lower electronic states, in the DFT code, 12 runs (127 to 131 atoms): 16 to 27 s each on one H100.", "r²SCAN single point, with a search for lower electronic states, in the DFT code, 2 runs (128 to 130 atoms): 265 to 606 s each on 16 vCPUs (AMD EPYC).", "PBEsol single point, with a search for lower electronic states, in the DFT code, 2 runs (128 to 130 atoms): 143 to 260 s each on 16 vCPUs (AMD EPYC).", "RPBE single point, with a search for lower electronic states, in the DFT code, 2 runs (128 to 130 atoms): 108 to 254 s each on 16 vCPUs (AMD EPYC).", "r²SCAN relaxations of forms, paths and saddles in the DFT code, 5 runs (127 to 128 atoms): 459 to 1,427 s each on 8 vCPUs (AMD EPYC 9755)."]}